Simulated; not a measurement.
{"property": "segregation of a dopant, solute or vacancy to a planar fault", "host": "ZrN", "host_structure": "rock-salt", "fault": "coherent twin boundary through the cations on (1 1 1)", "guest": "Mg on a site of Zr", "series": ["Guests on sites of Zr at the coherent twin boundary through the cations on (1 1 1) in rock-salt ZrN"], "definition": "A segregation energy is that of the cell with the guest at a site, less that with it at the reference, 8.0 Å from the fault's middle. A negative one means that the fault binds the guest. The crystal is mirrored across the boundary.", "method": "r²SCAN, with plane waves and PAW, in a fixed periodic cell of 252 sites, in which the faults lie 19 Å apart and the guest 9.7 Å from its images. The learned potential PET-MAD, which knows no charge, relaxed 12 starts, with the guest or its neighbours pushed off each site. r²SCAN relaxed every atom, from each ideal site, keeping each start's symmetry. The plane waves faded out smoothly about a cutoff of 510 eV, with Gaussian smearing of 0.2 eV, and energies are taken to zero width. It was relaxed on 3×3×1 k-points, and its energy is on 8×8×2. The DFT code's search for lower electronic states ran on each final structure, on the coarser mesh, and included magnetic ones. PBEsol and RPBE repeated the main sites as single points on r²SCAN's structures, at 480 and 480 eV. The structures were scaled by 0.993 for PBEsol and 1.007 for RPBE, which brings the pure host to that functional's own volume. There is no spin–orbit coupling, and no vibration or temperature. Neighbours are listed out to 2.80 Å, or to 1.22 times the nearest one's distance if that is more. The guest was also pushed 0.3 Å and relaxed again, at the twin's own site along the normal and both ways in the plane, and at the farthest site along the normal.", "known_errors": "These segregation energies haven't been checked against measurements. Wider or longer cells, or denser k-meshes, moved the energies of ten substitutional solutes in nonmagnetic elemental metals by 0.005 eV (5%) on average, and at most by 0.02. Larger cells weren't tried in compounds. A search with three times the starts and no symmetry changed one of 13 cases drawn at random, none of them an interstitial, by over 0.01 eV. That was Ni in TiN, by 0.06, which can leave its site in several directions. A metal's expansion is an estimate, corrected by the finer mesh's stress and a guessed stiffness, and can differ by 0.05 Å from its relaxed structure's.", "doubts": ["Some of these results are doubtful; see the notes after them."], "segregation_energy_on_the_site_nearest_the_fault's_middle_eV": {"r2SCAN": 1.053, "PBEsol": 0.813, "RPBE": 0.829}, "agreement": "The methods agree on the sign. They span 0.24, or 27% of their mean size.", "lowest_site_near_the_fault": {"height_ang": -2.68, "segregation_energy_eV": {"r2SCAN": -0.049, "PBEsol": -0.051, "RPBE": -0.046}}, "sites": [{"height_ang": 0.0, "segregation_energy_eV": {"r2SCAN": 1.053, "PBEsol": 0.813, "RPBE": 0.829}, "r2SCAN": {"without_the_guest": {"neighbours_ang": "6 N at 2.339", "bader_charge_e": 1.74}, "neighbours_ang": "6 N at 2.343", "move_off_the_site_ang": 0.0, "bader_charge_e": 1.72, "segregation_on_the_coarser_mesh_eV": 1.005}}, {"height_ang": -2.68, "segregation_energy_eV": {"r2SCAN": -0.049, "PBEsol": -0.051, "RPBE": -0.046}, "r2SCAN": {"without_the_guest": {"neighbours_ang": "3 N at 2.266, 3 N at 2.285", "bader_charge_e": 2.06}, "neighbours_ang": "3 N at 2.229, 3 N at 2.290", "move_off_the_site_ang": 0.02, "bader_charge_e": 1.73, "segregation_on_the_coarser_mesh_eV": -0.013}}, {"height_ang": -5.34, "segregation_energy_eV": {"r2SCAN": -0.032}, "r2SCAN": {"without_the_guest": {"neighbours_ang": "3 N at 2.289, 3 N at 2.311", "bader_charge_e": 1.95}, "neighbours_ang": "3 N at 2.258, 3 N at 2.272", "move_off_the_site_ang": 0.02, "bader_charge_e": 1.73, "segregation_on_the_coarser_mesh_eV": -0.056}}, {"height_ang": -7.97, "role": "the reference", "stands_at_eV": 0.0, "r2SCAN": {"without_the_guest": {"neighbours_ang": "3 N at 2.286, 3 N at 2.297", "bader_charge_e": 1.98}, "neighbours_ang": "6 N at 2.261", "move_off_the_site_ang": 0.02, "bader_charge_e": 1.73}}], "change_in_the_fault's_energy_for_each_percent_of_those_sites_mJ_per_m2": {"about": "It's an estimate for dilute guests spread at random, with no segregation. One part sums the energies on the 3 atomic planes of Zr nearest the fault, and is uncertain by about 1.7, from the reference alone. The other is from the fault's own stress, as each per cent changes the lattice by −0.04%, taken as alike along all axes.", "r2SCAN": 14.7, "its_parts": {"from_the_sites": 16.8, "from_the_lattice": -2.1}}, "relaxation_volume_at_the_reference_from_the_cell's_pressure_r2SCAN_ang3": -2.9, "clean_fault_r2SCAN": {"energy_mJ_per_m2": 43.8, "expansion_along_the_normal_ang": 0.08, "volume_for_each_site_ang3": 12.1}, "perfect_crystal_r2SCAN": {"space_group": "Fm-3m (225)", "unstrained_cell_to_which_the_indices_refer": {"a_ang": 4.586, "b_ang": 4.586, "c_ang": 4.586, "alpha": 90.0, "beta": 90.0, "gamma": 90.0}, "bulk_modulus_at_fixed_shape_and_sites_GPa": 262}, "structures_r2SCAN": {"about": "The atoms are those nearest the guest, in Å from it, with z along the fault's normal.", "cell_ang": [[9.729, 0.0, 0.0], [-4.864, 8.425, 0.0], [0.0, 0.0, 37.212]], "at_a_height_of_0.0_ang": ["Mg 0.000 0.000 0.000", "N -1.626 -0.939 -1.402", "N -1.626 -0.939 1.402", "N 0.000 1.877 -1.402", "N 0.000 1.877 1.402", "N 1.625 -0.939 -1.402", "N 1.625 -0.939 1.402", "Zr 1.608 0.928 -2.654", "Zr 1.608 0.928 2.654", "Zr -0.001 -1.857 -2.654", "Zr -0.001 -1.857 2.654", "Zr -1.609 0.928 -2.654", "Zr -1.609 0.928 2.654", "Zr 1.609 2.821 0.000", "Zr 3.247 -0.017 0.000", "Zr -1.639 -2.804 0.000", "Zr 1.638 -2.804 0.000", "Zr -3.248 -0.017 0.000", "Zr -1.610 2.821 0.000", "N 0.000 0.000 -3.987", "N 0.000 0.000 3.987", "N 3.238 1.869 -1.394", "N 3.238 1.869 1.394", "N 0.000 -3.739 -1.394", "N 0.000 -3.739 1.394", "N -3.239 1.869 -1.394", "N -3.239 1.869 1.394"], "at_the_reference": ["Mg 0.000 0.000 0.000", "N -1.603 -0.926 -1.296", "N 0.000 1.851 -1.296", "N 1.603 -0.926 -1.296", "N 1.596 0.922 1.311", "N 0.000 -1.843 1.311", "N -1.596 0.922 1.311", "Zr -1.609 -0.929 2.627", "Zr 0.000 1.858 2.627", "Zr 1.609 -0.929 2.627", "Zr 1.614 0.932 -2.624", "Zr 0.000 -1.864 -2.624", "Zr -1.614 0.932 -2.624", "Zr 1.614 2.794 0.021", "Zr -1.613 -2.795 0.021", "Zr 3.227 0.000 0.021", "Zr 1.613 -2.795 0.021", "Zr -3.227 0.000 0.021", "Zr -1.614 2.794 0.021", "N 0.000 0.000 -3.943", "N 3.242 1.872 -1.309", "N 0.000 -3.744 -1.309", "N -3.242 1.872 -1.309", "N 3.243 -1.872 1.325", "N 0.000 3.744 1.325", "N -3.243 -1.872 1.325", "N 0.000 0.000 3.992"]}, "notes_on_the_results": {"doubts": ["The two farthest sites differ by 0.032 eV, or 3% of the largest energy near the fault, so the reference is that uncertain."]}, "run_times": ["r²SCAN relaxation of the perfect crystal, in the DFT code (2 atoms): 22 s on 8 vCPUs (AMD EPYC).", "a search of a boundary's structures on the learned potential PET-MAD (28 atoms): 44 s on 16 vCPUs (Intel Xeon).", "r²SCAN relaxation of a fault, with single points of it and of the perfect crystal, in the DFT code (28 atoms): 509 s on 16 vCPUs (AMD EPYC).", "a search of a guest's sites and forms on the learned potential PET-MAD (252 atoms): 60 s on 16 vCPUs (Intel Xeon).", "r²SCAN runs of the wide cell without a guest, in the DFT code, 2 runs (252 atoms): 211 to 936 s each on 16 vCPUs (AMD EPYC, Intel Xeon).", "r²SCAN relaxation and single point of a guest at one site, in the DFT code, 8 runs (252 atoms): 67 to 102 s each on one H100.", "PBEsol search for the perfect crystal's volume, in the DFT code (2 atoms): 23 s on 8 vCPUs (Intel Xeon).", "PBEsol single points on r²SCAN's structures, in the DFT code, 3 runs (252 atoms): 47 to 57 s each on one H100.", "RPBE search for the perfect crystal's volume, in the DFT code (2 atoms): 23 s on 8 vCPUs (Intel Xeon).", "RPBE single points on r²SCAN's structures, in the DFT code, 2 runs (252 atoms): 1,593 to 2,254 s each on 16 vCPUs (AMD EPYC 9755, Intel Xeon 6975P-C).", "RPBE single points on r²SCAN's structures, in the DFT code (252 atoms): 42 s on one H100."]}